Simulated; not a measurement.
{"property": "nucleation of a metal on a surface: a small cluster, flat against heaped", "metal": "Mo", "atoms": 6, "substrate": "bare β-Si₃N₄(0001)", "series": ["Mo clusters on bare β-Si₃N₄(0001), by the number of atoms", "Clusters of 6 atoms on bare β-Si₃N₄(0001), by the metal", "Clusters of 6 Mo atoms, by the substrate"], "slab": "The slab was cut from the bulk crystal, with five atomic planes. Its lowest layers are held at the bulk's places, and their cut bonds are capped with H. Its top was annealed with the learned potential PET-MAD-S 1.6, and r²SCAN+rVV10 then chose among several forms. Its cell has 123 atoms. This is the cleaved face, whose threefold Si and twofold N atoms have states in the gap. The crystal's own narrow channels run straight through the slab, to its held back. So a structure in which the slab's atoms have moved far can count some of that gain as binding.", "method": "Plane-wave PAW DFT, with a dipole correction, a 2×2 k-mesh and 0.03 eV of Gaussian smearing, from which the energies are extrapolated to none. r²SCAN+rVV10 (cutoff 510 eV) chose the structures. PBEsol (510 eV) and rev-vdW-DF2 (510 eV) relaxed those again wherever they give a value, with no wider search. All are on r²SCAN+rVV10's lattice. HSE06+D3(BJ) (510 eV) gives single points on r²SCAN+rVV10's structures. In the DFT code each final energy had a search for lower electronic states with collinear spins, which doesn't try every magnetic order. There is no spin–orbit, zero-point or thermal term, and no vibrations were calculated. The free atom is in each method's lowest state, which needn't be the real atom's.", "search": "The learned potentials PET-MAD-S v1.6.0 and PET-OMat-S v1.0.0 (with D3) and a third one relaxed 490 random, grown and altered starts, and any that split or came within 4.3 Å of its periodic image was dropped. r²SCAN+rVV10 at 450 eV on a 1×1 k-mesh shifted off Γ began to relax 26 of their low structures, and went on with 5, of which 2 had the full settings. A potential also chose some of the relaxations' steps, but every structure here ends on DFT's own forces (at most 0.06 eV/Å, or 0.08 in the other relaxed methods).", "definitions": "A cluster is heaped if an atom sits on top of others, or stands over 1.2 Å above one and clearly further from the slab, so an upright one counts. Any other is called flat, and can be tilted, puckered or even three-dimensional. Either may be a saddle. One under which a bond of the slab has parted counts apart, as reacted. Reactions, alloying and defects weren't searched for. But for their difference, the energies are of the lower of flat and heaped, and a positive binding is a gain.", "known_errors": "This method missed our own marks against measurements. In r²SCAN+rVV10, dimers' binding on metals had a median error of 47% (0.09 eV; always guessing the measured median gives 34%), too strong in 6 of 14, with the right sign in 10 of 11 changes over 0.1 eV. Lone atoms' binding, nearly all on metals, had a median error of 26% (0.53 eV; always guessing the measured median gives 15%), too strong in 21 of 26, with the right sign in 48 of 62 changes over 0.1 eV. Whether the flat cluster of six is the lower gave the observed wetting in 50 of 59 pairs, and wrongly said 'wets' in 9 and 'does not wet' in 0, while guessing that metals alone are wetted gets 50. No nitride, silica or passivated face was among these. A search of twice the effort from another seed, on 25 random pairs of this sort, ended over 0.1 eV lower for 8 of 129 structures and as much higher for 1 (by at most 1.2 eV, or 11% of that one's binding against free atoms). It found 6 forms that the first hadn't, and missed 3. With a denser mesh (and a metal one layer thicker) or a wider sheet, the binding per atom of 12 clusters of four against free atoms moved by at most 0.09 eV (2%). Heaped less flat moved by at most 0.11 eV (10% of its mean size), but for one case whose new search missed the lowest heap, by 2.0 eV.", "doubts": ["Some of these results are doubtful; see the notes after them."], "note": "Its flat form's atoms differ in height by 0.9 Å, so that form isn't a level layer. Its heaped form reaches 1.3 Å deeper than the flat one, into the surface or a hollow of it, and so isn't a mound on top.", "energies_eV": {"heaped less flat, for the whole cluster (positive if flat is lower)": {"r²SCAN+rVV10": 0.64, "HSE06+D3(BJ)": 0.79}, "binding per atom, against lone adatoms": {"r²SCAN+rVV10": -0.2, "PBEsol": -0.06, "rev-vdW-DF2": -0.03, "HSE06+D3(BJ)": -0.32}, "binding of the last atom, against a lone adatom": {"r²SCAN+rVV10": -0.32, "PBEsol": -0.17, "rev-vdW-DF2": -0.04}, "energy per atom over the bulk metal": {"r²SCAN+rVV10": 1.08, "PBEsol": 1.16, "rev-vdW-DF2": 1.1}, "binding per atom, against free atoms": {"r²SCAN+rVV10": 4.91, "PBEsol": 5.96, "rev-vdW-DF2": 5.66, "HSE06+D3(BJ)": 4.93}, "binding against two clusters, of 4 and 2 atoms": {"r²SCAN+rVV10": -0.92, "PBEsol": -2.09, "rev-vdW-DF2": -1.67, "HSE06+D3(BJ)": -1.21}, "binding against two clusters, of 3 and 3 atoms": {"r²SCAN+rVV10": -1.46, "PBEsol": -1.54, "rev-vdW-DF2": -1.49}}, "agreement_on_the_sign": {"heaped less flat, for the whole cluster (positive if flat is lower)": "all 2 methods agree", "binding per atom, against lone adatoms": "too close to tell, as a value is within 0.04 eV of zero"}, "changes_of_form": ["In PBEsol the heaped cluster reacted with the surface.", "In rev-vdW-DF2 the heaped cluster reacted with the surface."], "structures_in_r²SCAN+rVV10": {"surface_cell_ang": [[13.16, 0.0], [-6.58, 11.4]], "flat": {"shape": "three-dimensional", "raised_atoms": 0, "distances_between_neighbours_ang": [2.17, 2.26, 2.55, 2.56, 2.8, 2.98, 3.3], "each_atom's_nearest_in_the_slab_ang": ["N 2.04", "N 2.09", "N 2.19, N 2.19, N 2.20", "N 1.99", "N 2.04", "N 2.18, N 2.29, N 2.35, Si 2.48"], "heights_over_the_clean_slab's_highest_atom_but_H_ang": [1.31, 1.36, 0.48, 1.28, 1.27, 0.43], "largest_move_of_a_slab_atom_but_H_ang": 0.47, "bader_charge_e": 3.87, "atoms'_Hirshfeld_moments_muB": [1.3, -0.8, 0.8, -0.3, 0.5, 2.6], "moment_of_the_cell_muB": 4.0, "highest_filled_and_lowest_empty_level_on_the_mesh_from_the_vacuum_eV": [-4.37, -3.83], "binding_within_the_cluster_lifted_off_and_frozen_eV": 8.52, "binding_of_that_frozen_cluster_to_the_slab_eV": 20.91, "distance_to_its_periodic_image_ang": 6.7, "atoms_from_its_middle_ang": ["Mo 1.06 -0.42 0.29", "Mo -1.25 1.16 0.34", "Mo 0.34 2.35 -0.54", "Mo 1.10 -2.98 0.26", "Mo 3.10 -1.95 0.25", "Mo -4.35 1.84 -0.59"], "nearest_slab_atoms_ang": ["N -0.08 -3.14 -1.33", "N 1.58 0.73 -1.32", "N 4.09 -2.86 -1.29", "N -2.49 0.95 -1.33", "N -0.28 2.05 -2.62", "N -0.10 4.36 -1.29", "N -4.96 3.93 -1.27", "N -6.38 0.86 -1.27", "Si -3.59 -0.45 -1.17", "Si -3.26 4.03 -1.18", "Si -0.72 -1.54 -1.20", "Si 3.30 0.27 -1.12", "Si 0.44 3.69 -2.79", "Si 2.97 -4.17 -1.18", "Si 0.70 0.58 -2.79", "Si 3.07 3.39 -1.27", "N 2.11 3.35 -2.77", "N -4.43 -0.46 -2.73", "N -2.66 3.41 -2.75", "Si -2.03 1.82 -2.74", "Si 0.37 -4.06 -2.70", "Si 4.58 -1.99 -2.67", "Si -7.50 2.04 -1.54", "N -0.34 -0.77 -2.76", "N 3.83 -0.41 -2.68", "N 2.10 -4.27 -2.71", "Si -6.13 -0.18 -2.64"]}, "heaped": {"shape": "three-dimensional", "raised_atoms": 3, "distances_between_neighbours_ang": [2.16, 2.36, 2.52, 2.58, 2.63, 2.63, 2.69, 2.78, 2.95], "each_atom's_nearest_in_the_slab_ang": ["N 2.11", "N 2.19, N 2.21, N 2.35, N 2.47, N 2.47", "N 2.11", "N 2.11", "N 2.15, N 2.21, N 2.23", "N 2.03"], "heights_over_the_clean_slab's_highest_atom_but_H_ang": [1.31, -0.84, 1.37, 1.39, 0.51, 1.36], "largest_move_of_a_slab_atom_but_H_ang": 0.53, "bader_charge_e": 3.73, "atoms'_Hirshfeld_moments_muB": [-1.0, -0.7, 0.8, -0.5, -1.0, 0.3], "moment_of_the_cell_muB": -2.0, "highest_filled_and_lowest_empty_level_on_the_mesh_from_the_vacuum_eV": [-4.38, -3.81], "binding_within_the_cluster_lifted_off_and_frozen_eV": 10.46, "binding_of_that_frozen_cluster_to_the_slab_eV": 18.33, "distance_to_its_periodic_image_ang": 8.2, "atoms_from_its_middle_ang": ["Mo 0.21 -0.05 0.46", "Mo -1.54 0.02 -1.69", "Mo -2.17 1.07 0.52", "Mo -2.05 -1.29 0.54", "Mo 2.93 -0.85 -0.34", "Mo 2.63 1.11 0.51"], "nearest_slab_atoms_ang": ["N 2.98 2.26 -1.13", "N -1.60 2.15 -1.20", "N -3.25 -1.29 -1.20", "N 0.97 -1.16 -1.16", "N 4.89 -1.50 -1.12", "N 3.02 -0.13 -2.45", "N -3.53 0.94 -2.56", "N -1.18 -2.28 -2.50", "N 0.43 1.20 -2.58", "Si 0.15 2.02 -0.94", "Si -4.09 0.24 -0.93", "Si -0.27 -2.42 -0.89", "Si 4.05 -1.58 -2.62", "Si -2.61 2.45 -2.56", "Si 1.28 -0.31 -2.62", "Si -2.95 -2.33 -2.54", "Si 2.55 -3.69 -1.06", "N 2.93 -2.85 -2.61", "Si 2.49 3.92 -1.02", "Si 3.68 1.52 -2.51", "N -1.65 2.32 -4.02", "N -3.40 -1.47 -4.01"]}}, "states_in_HSE06+D3(BJ)": {"flat": {"moment_of_the_cell_muB": 4.0, "highest_filled_and_lowest_empty_level_on_the_mesh_from_the_vacuum_eV": [-4.53, -3.52]}, "heaped": {"moment_of_the_cell_muB": -2.0, "highest_filled_and_lowest_empty_level_on_the_mesh_from_the_vacuum_eV": [-4.47, -3.71]}, "clean slab": {"band_edges_from_the_vacuum_on_a_3x3_mesh_through_Gamma_eV": [-6.75, -3.02]}, "D3's_part_of_heaped_less_flat_which_can_jump_with_coordination_eV": -0.11}, "lone_adatom": {"binding_against_the_free_atom_eV": {"r²SCAN+rVV10": 5.11, "PBEsol": 6.02, "rev-vdW-DF2": 5.69, "HSE06+D3(BJ)": 5.25}, "in_r²SCAN+rVV10": {"each_atom's_nearest_in_the_slab_ang": ["N 1.96, N 2.23"], "heights_over_the_clean_slab's_highest_atom_but_H_ang": [0.39], "largest_move_of_a_slab_atom_but_H_ang": 0.45, "bader_charge_e": 1.24, "atoms'_Hirshfeld_moments_muB": [2.1], "moment_of_the_cell_muB": 2.0, "highest_filled_and_lowest_empty_level_on_the_mesh_from_the_vacuum_eV": [-5.47, -4.18]}}, "free_atom's_unpaired_electrons": {"r²SCAN+rVV10": 6.0, "PBEsol": 6.0, "rev-vdW-DF2": 6.0, "HSE06+D3(BJ)": 6.0}, "bulk_metal_cohesive_energy_eV": {"r²SCAN+rVV10": 5.99, "PBEsol": 7.12, "rev-vdW-DF2": 6.76}, "clean_slab_in_r²SCAN+rVV10": {"band_edges_from_the_vacuum_on_a_3x3_mesh_through_Gamma_eV": [-6.19, -3.34]}, "other_runs": "Those of the lone adatom, the clean slab and the other references are in this pair's record of two atoms, and each smaller cluster's in its own.", "notes_on_the_results": {"doubts": ["An atom of the heaped cluster of 5 lies 0.9 Å below the slab's highest atom but H, and so in the surface or a hollow of it.", "An atom of the heaped cluster lies 0.8 Å below the slab's highest atom but H, and so in the surface or a hollow of it.", "The lowest cluster of 2 lies at another depth than this size's, by over 1.5 Å. So a binding that counts from such a one includes a change of place, and can be large and of either sign.", "The lone adatom is only metastable. A separate search found one that stretches or opens a bond of the surface, and is more strongly bound by 0.27 eV in PBEsol (4% of its binding), 0.21 eV in rev-vdW-DF2 (4% of its binding) and 0.10 eV in r²SCAN+rVV10 (2% of its binding).", "The program questioned the state or energy of the flat cluster in HSE06+D3(BJ) (dispersion_reference_change, lost_charge_order), the heaped cluster in r²SCAN+rVV10 (unconfirmed_state), the heaped cluster in PBEsol (reoriented_spins) and the heaped cluster in HSE06+D3(BJ) (lost_charge_order, unconfirmed_state)."]}, "run_times": ["relaxations with a learned potential, and not DFT, 5 runs (129 atoms): 2 to 13 s each on one shared H100.", "search for a cluster's structures on the learned potential PET-MAD-S v1.6.0 (129 atoms): 1,314 s on 8 vCPUs (AMD EPYC).", "search for a cluster's structures on the learned potential PET-OMat-S v1.0.0 (129 atoms): 716 s on 8 vCPUs (AMD EPYC).", "r²SCAN+rVV10 points of a first look at a cluster, in the DFT code, 9 runs (129 atoms): 291 to 994 s each on 8 vCPUs (AMD EPYC, Intel Xeon).", "r²SCAN+rVV10 points of a first look at a cluster (first steps chosen on PET-MAD-S v1.6.0, corrected to them), in the DFT code, 9 runs (129 atoms): 244 to 735 s each on 8 vCPUs (AMD EPYC, Intel Xeon).", "r²SCAN+rVV10 points of a first look at a cluster (first steps chosen on PET-OMat-S v1.0.0, corrected to them), in the DFT code, 8 runs (129 atoms): 235 to 935 s each on 8 vCPUs (AMD EPYC, Intel Xeon).", "r²SCAN+rVV10 points that relax a cluster (first steps chosen on PET-OMat-S v1.0.0, corrected to them), in the DFT code, 4 runs (129 atoms): 508 to 1,030 s each on 8 vCPUs (Intel Xeon).", "r²SCAN+rVV10 points that relax a cluster (first steps chosen on PET-MAD-S v1.6.0, corrected to them), in the DFT code (129 atoms): 313 s on 8 vCPUs (Intel Xeon).", "r²SCAN+rVV10 points that relax a cluster, with the search for lower states (first steps chosen on PET-OMat-S v1.0.0, corrected to them), in the DFT code, 2 runs (129 atoms): 934 to 2,588 s each on 16 vCPUs (AMD EPYC).", "PBEsol points that relax a cluster, with the search for lower states (first steps chosen on PET-OMat-S v1.0.0, corrected to them), in the DFT code, 2 runs (129 atoms): 355 to 2,122 s each on 16 vCPUs (Intel Xeon).", "rev-vdW-DF2 points that relax a cluster, with the search for lower states (first steps chosen on PET-OMat-S v1.0.0, corrected to them), in the DFT code, 2 runs (129 atoms): 481 to 1,144 s each on 16 vCPUs (Intel Xeon).", "HSE06+D3(BJ) single point of a cluster on its slab, with the search for lower states, in the DFT code, 2 runs (129 atoms): 134 to 175 s each on one H200.", "r²SCAN+rVV10 single points of a cluster lifted off its slab, with the search for lower states, in the DFT code, 2 runs (6 atoms): 376 to 485 s each on 8 vCPUs (AMD EPYC)."]}